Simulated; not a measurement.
{"property": "binding of a point defect to a dislocation", "host": "Mo", "host_structure": "bcc", "dislocation": "1/2⟨111⟩ screw dislocation", "burgers_vector": "1/2⟨111⟩, 2.71 Å long", "line": "⟨111⟩", "defect": "Os in place of Mo", "series": ["Substitutes for Mo, and its vacancy, at the 1/2⟨111⟩ screw dislocation in Mo, by defect", "Os in place of Mo at the dislocations of Mo, by dislocation", "Substitutional Os at the 1/2⟨111⟩ screw dislocation in bcc elements, by host"], "definition": "The defect's energy in the perfect crystal less that at its best place found at the core, each over the same cell without it, so that a positive value means attraction. The defect is defined by the atoms added and removed, and may take any shape.", "cell": "A periodic cell of 693 atoms, 8.1 Å long along the line, has two straight dislocations of opposite sign. Each lies 24 Å from the nearest other, and the cell was strained to cancel its mean normal stresses across the line, which leaves shear stresses of up to 0.2 GPa. One dislocation takes the defect.", "method": "Plane-wave PAW DFT in our DFT code, at 0 K, with no vibrations or spin–orbit coupling. Every run has a cutoff of 330 eV (the middle of its fade, and below the program's default for many elements) and Gaussian smearing of 0.25 eV. PBEsol relaxed the structures, at its own lattice. The values in r²SCAN and RPBE are single points on those, scaled to each one's own volume. Each supercell's energy follows our DFT code's search for lower electronic states, magnetic ones included. The reference is a perfect supercell of 216 atoms with the same length along the line. Forces are under 0.02 eV/Å, with the atoms over 11 Å across the line from the defect held, on a 1×1×2 k-mesh that is shifted by a quarter step. Half-shifted meshes of 2×2×6 and 3×3×8 in the two cells, run from the same moments with no new search, change PBEsol's binding by -0.09 eV, which is added to each method's value. They also decide between places within 0.08 eV.", "search": "At the core the learned potential PET-MAD made 23 relaxations, from unlike sites and from random leaps. DFT relaxed 5 structures: the lowest of those and some sites picked for their strain or bonding. The perfect crystal was searched likewise, with 1 in DFT.", "known_errors": "This kind of calculation narrowly missed its check against measurements. r²SCAN gave 9 of 13 bindings within a factor of 1.5 (median error 18%), while H in Al, N in Fe, O in Ta and Ag in Al were 36 to 70% too weak. Differences between like cases had 13 of 16 signs right, but a median error of 53%, where 50% was allowed. That covers only the hosts Al, Fe, Ni, Cu, Ag, Ta and W. In a test with embedded-atom potentials, this cell bound a vacancy 0% more strongly in W and 6% more strongly in Fe than a cell over twice as wide. In 5 DFT repeats, a line at least half as long again changed the binding by 0.015 eV (3%) on average. In 11 random cases, a search twice as wide and from another seed changed none by over 0.03 eV (3%). On nine bindings in Al, Cu, Mo and W, eight of them in smaller cells, r²SCAN in VASP differed by 0.012 eV (2%) on average, and by at most 0.035 eV (9%). On 27 in Al, Nb and Ta it differed by 0.029 eV (4%) on average, and most for Fe, whose moments differed too: by 0.12 eV (14%) in Ta, and by 0.23 eV in Nb, where our DFT code found no binding. In 58 tests of r²SCAN, PBEsol and RPBE on small cells, these settings gave forces within 0.5% of those at 600 eV with the default cores.", "binding_energy_eV": {"PBEsol": 0.47, "r²SCAN": 0.41, "RPBE": 0.43}, "agreement": "All find attraction. They span 0.06 eV, or 14% of their mean size.", "by_place": {"about": "PBEsol's binding at each unlike place that it relaxed, on the relaxations' mesh, plus the finer meshes' change of the best place's binding. So the other rows can be 0.1 eV off.", "columns": ["x from the core's middle (Å)", "y", "the clean site's volume (% over the crystal's)", "nearest atoms", "binding (eV)"], "rows": [[0.0, 1.6, 3.3, "12 Mo at 2.64–3.21 Å", 0.47], [0.0, -3.1, 1.6, "12 Mo at 2.62–3.11 Å", 0.21], [-1.3, 3.8, 0.8, "13 Mo at 2.64–3.21 Å", 0.2], [0.0, 10.4, -0.2, "14 Mo at 2.68–3.18 Å", 0.0], [-12.9, -11.8, 0.1, "14 Mo at 2.71–3.11 Å", -0.04, "between the dislocations"]]}, "structures_in_PBEsol": {"about": "Of the main states. Atoms are given in Å from the guest, with z along the line, and at the core y normal to {110}. The crystal's nearest neighbours are 2.71 Å apart. A Löwdin charge depends on its basis, and suits only a comparison of the two places.", "clean_core": {"atoms_unlike_the_crystal's_by_common_neighbour_analysis_in_2.71_ang_of_line": {"other": 3}}, "at_the_core": {"ang_from_the_core's_middle": 1.6, "clean_site's_Voronoi_volume_percent_over_the_crystal's": 3.3, "nearest_atoms": "12 Mo at 2.64–3.21 Å", "ang_off_its_site": 0.03, "host_atoms_that_moved_over_0.3_bonds": 0, "Lowdin_charge_e": 0.17, "moment_added_to_the_cell_muB": 0.0, "atoms": ["Os 0.00 0.00 0.00", "Mo 2.60 -0.04 0.42", "Mo -2.61 -0.04 -0.37", "Mo 0.02 -0.02 -2.70", "Mo -0.02 -0.02 2.70", "Mo -1.31 -2.23 -0.89", "Mo 1.29 -2.24 0.92", "Mo 1.29 2.19 -1.06", "Mo -1.30 2.19 1.09", "Mo -1.28 2.18 -1.62", "Mo 1.27 2.18 1.65", "Mo 1.31 -2.28 -1.80", "Mo -1.32 -2.28 1.83", "Mo 2.62 -0.04 -2.29", "Mo -2.64 -0.04 2.34", "Mo -2.60 -0.04 -3.10"]}, "in_the_perfect_crystal": {"nearest_atoms": "14 Mo at 2.71–3.11 Å", "ang_off_its_site": 0.0, "host_atoms_that_moved_over_0.3_bonds": 0, "Lowdin_charge_e": 0.21, "moment_added_to_the_cell_muB": 0.0, "atoms": ["Os 0.00 0.00 0.00", "Mo 0.00 0.00 2.71", "Mo 0.00 0.00 -2.71", "Mo -2.57 0.00 -0.91", "Mo 2.57 0.00 0.91", "Mo -1.28 -2.22 0.91", "Mo 1.28 -2.22 -0.91", "Mo 1.28 2.22 -0.91", "Mo -1.28 2.22 0.91", "Mo -1.27 -2.19 -1.79", "Mo 1.27 -2.19 1.79", "Mo 1.27 2.19 1.79", "Mo -1.27 2.19 -1.79", "Mo -2.54 0.00 1.79", "Mo 2.54 0.00 -1.79"]}}, "run_times": ["PBEsol relaxation of the host alone in the dipole's cell, with a search for lower electronic states, in our DFT code (693 atoms): 229 s on one H100.", "a search of a defect's sites and shapes, with the learned potential PET-MAD, 2 runs (216 to 693 atoms): 96 to 119 s each on 16 vCPUs (AMD EPYC).", "PBEsol relaxation of the defect in the dipole's cell, with a search for lower electronic states, in our DFT code, 5 runs (693 atoms): 206 to 223 s each on one H200.", "PBEsol single point of the host alone in the dipole's cell, on a finer mesh, in our DFT code (693 atoms): 78 s on one H200.", "PBEsol single point of the defect in the dipole's cell, on a finer mesh, in our DFT code (693 atoms): 86 s on one H200.", "r²SCAN single point of the defect in the dipole's cell, with a search for lower electronic states, in our DFT code (693 atoms): 335 s on one H200.", "r²SCAN single point of the host alone in the dipole's cell, with a search for lower electronic states, in our DFT code (693 atoms): 332 s on one H200.", "RPBE single point of the defect in the dipole's cell, with a search for lower electronic states, in our DFT code (693 atoms): 186 s on one H200.", "RPBE single point of the host alone in the dipole's cell, with a search for lower electronic states, in our DFT code (693 atoms): 180 s on one H200.", "PBEsol relaxation of the host alone in the perfect supercell, with a search for lower electronic states, in our DFT code (216 atoms): 694 s on 16 vCPUs (AMD EPYC).", "PBEsol relaxation of the defect in the perfect supercell, with a search for lower electronic states, in our DFT code (216 atoms): 970 s on 16 vCPUs (Intel Xeon).", "PBEsol single point of the host alone in the perfect supercell, on a finer mesh, in our DFT code (216 atoms): 24 s on one H100.", "PBEsol single point of the defect in the perfect supercell, on a finer mesh, in our DFT code (216 atoms): 27 s on one H200.", "r²SCAN single point of the defect in the perfect supercell, with a search for lower electronic states, in our DFT code (216 atoms): 1,817 s on 16 vCPUs (Intel Xeon).", "r²SCAN single point of the host alone in the perfect supercell, with a search for lower electronic states, in our DFT code (216 atoms): 1,395 s on 16 vCPUs (AMD EPYC).", "RPBE single point of the defect in the perfect supercell, with a search for lower electronic states, in our DFT code (216 atoms): 1,187 s on 16 vCPUs (AMD EPYC).", "RPBE single point of the host alone in the perfect supercell, with a search for lower electronic states, in our DFT code (216 atoms): 748 s on 16 vCPUs (AMD EPYC)."]}